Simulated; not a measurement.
{"material": "R-3m Sb₂Te₂Se(0001) on P2₁2₁2₁ BaGeO₃(001)", "family": "junctions of semiconductors and insulators", "design": {"substrate": "BaGeO3", "film": "Sb2Te2Se", "fit": 1}, "method": "One abrupt interface between two stoichiometric slabs in vacuum, at 0 K, with the film strained to the substrate. Indices are on the axes of each space group's standard setting. Each crystal was relaxed beforehand in r²SCAN+rVV10 in VASP. The learned potential PET-MAD ranked its faces and endings, and with D3 chose the arrangement, and but for magnetic metals and some other magnets set the film's thinning and inner displacements and each slab's far face, which DFT holds as they are. r²SCAN+rVV10 in our DFT code (PAW, 480 eV, dipole correction) relaxed up to 6 Å on each side of the interface, and the same atoms of each slab alone, for up to three pairs of endings. The values are those of the pair with the highest work of separation less the cost of its two cuts, which is the potential's less what the bare slabs gain in DFT. Band edges are those of the unstrained bulk crystals in HSE06, plus any spin–orbit shift, lined up by the atoms' potentials in each slab's middle, and followed to the interface along any field there. The spin–orbit shifts of Sb₂Te₂Se are HSE06's own, on that build. They're how far the whole zone's edges move, against the mean potential, when the coupling is turned on. The spin–orbit shifts of BaGeO₃ are from r²SCAN in VASP.", "check_against_measurements": {"summary": "The valence offsets were compared with published measurements on 103 pairs, whatever face was measured, and the conduction offsets on 40, many of them derived from measured gaps. They were 0.91 and 0.93 eV off (root mean square). Half of the valence offsets were within 0.38 eV, but 19 missed by over 1 eV, and the worst by 3.9 eV. Sorted afterwards, those with a face that is said to be made neutral by a partly filled plane, or with a warning of a field, did no better than predicting no change, and those with a gap of over 6 eV were about 1.2 eV off. The work and the dipole are unchecked. About a fifth of the library was added after this comparison: most of its magnets, ordered alloys and semimetals, every crystal of over 24 atoms, and those with Pr, Nd or a noble gas.", "properties": {"valence offset": {"bar": "missed, with a mean error in a change of 0.92 eV, against a bar of 0.35 and 1.76 for predicting no change", "least_change_taken_as_resolved": "0.95 eV"}, "conduction offset": {"bar": "missed, with a mean error in a change of 0.70 eV, against a bar of 0.35 and 1.42 for predicting no change", "least_change_taken_as_resolved": "0.95 eV"}}}, "known_limit": "Our DFT code often warns that a k-mesh, which is shifted off Γ, lacks the crystal's symmetry. For 107 bulk crystals with that warning, the HSE06 gaps were within 0.1 eV of VASP's. Its effect on the slabs is untested.", "warnings": ["Nothing tests how far the two crystals would react in time, or whether this interface could be grown. Other faces, endings or oxygen contents can give very different values."], "caution": "Some of these results are doubtful; see the notes after them.", "substrate": {"formula": "BaGeO3", "space_group": "P2_12_12_1", "lattice_lengths_A": [4.594, 5.7, 12.793], "face": "(001)", "cells_in_the_ending": 1, "outer_planes_before_relaxing": "O, Ba at 0.5 Å, GeO at 1.2 Å, O at 1.6 Å", "on_the_relaxed_bare_face": "each element's outermost atom lies at a depth of 0.0 Å for O, 0.4 Å for Ba and 1.1 Å for Ge", "hse06_gap_eV": 5.5, "r2scan_rvv10_gap_without_spin_orbit_coupling_eV": 4.32, "spin_orbit_coupling_included": true, "bare_ionisation_energy_eV": 6.62, "bare_electron_affinity_eV": 1.11}, "film": {"formula": "Sb2Te2Se", "space_group": "R-3m", "lattice_lengths_A": [4.199, 4.199, 30.421], "face": "(0001)", "cells_in_the_ending": 1, "outer_planes_before_relaxing": "Te, Sb at 1.7 Å", "on_the_relaxed_bare_face": "each element's outermost atom lies at a depth of 0.0 Å for Te, 1.7 Å for Sb and 3.6 Å for Se", "note": "The lattice lengths are the unstrained crystal's, and the bare levels the strained film's.", "hse06_gap_eV": null, "r2scan_rvv10_gap_without_spin_orbit_coupling_eV": 0.17, "spin_orbit_coupling_included": true, "bare_ionisation_energy_eV": null, "bare_electron_affinity_eV": null}, "fit": "7 cells of Sb₂Te₂Se(0001) on 4 of BaGeO₃(001), with [10-10] along [110], in 104.7 Å² and 225 atoms; the film is strained by +1.5% and −3.5% in the plane and +1.4% along its normal", "values": {"valence_offset_eV": null, "conduction_offset_eV": null, "work_of_separation_J_per_m2": 0.29, "shortest_distance_across_A": 3.08, "interface_dipole_eV": 0.5, "alignment": null}, "standard_errors": {}, "definitions": {"valence_offset_eV": "The film's valence edge less the substrate's.", "conduction_offset_eV": "The film's conduction edge less the substrate's.", "work_of_separation_J_per_m2": "The energy to part the interface into two relaxed slabs, with the film still strained.", "shortest_distance_across_A": "The shortest distance between an atom of the substrate and one of the film.", "interface_dipole_eV": "How far joining raises the film's levels against the substrate's, from where a common vacuum level puts them."}, "search": ["the learned potential PET-MAD, with D3's dispersion, relaxed 32 placings, and has a work of separation of 0.28 J/m² for this one", "BaGeO₃ ends, before relaxing and in one cell of its face, in O, Ba at 0.5 Å, GeO at 1.2 Å, O at 1.6 Å", "Sb₂Te₂Se ends, before relaxing and in one cell of its face, in Te, Sb at 1.7 Å"], "other_endings": [], "bonding": "shortest distance across 3.08 Å (Te–O, the film's atom first); contacts within 1.17 times their covalent radii and 0.7 Å of both atoms' shortest: Te–Ba 4.8 per nm² at 3.59–4.06 Å", "structure": {"cell_A": [[4.594, 5.7, 0.0], [-9.187, 11.4, 0.0], [0.0, 0.0, 61.44]], "symbols": "O Ba O Ge O O Ge O Ba O O Ba O Ge O O Ge O Ba O O Ba O Ge O O Ge O Ba O O Ba O Ge O O Ge O Ba O O Ba O Ge O O Ge O Ba O O Ba O Ge O O Ge O Ba O O Ba O Ge O O Ge O Ba O O Ba O Ge O O Ge O Ba O O Ba O Ge O O Ge O Ba O O Ba O Ge O O Ge O Ba O O Ba O Ge O O Ge O Ba O O Ba O Ge O O Ge O Ba O Te Sb Se Sb Te Te Sb Se Sb Te Te Sb Se Sb Te Te Sb Se Sb Te Te Sb Se Sb Te Te Sb Se Sb Te Te Sb Se Sb Te Te Sb Se Sb Te Te Sb Se Sb Te Te Sb Se Sb Te Te Sb Se Sb Te Te Sb Se Sb Te Te Sb Se Sb Te Te Sb Se Sb Te Te Sb Se Sb Te Te Sb Se Sb Te Te Sb Se Sb Te Te Sb Se Sb Te Te Sb Se Sb Te Te Sb Se Sb Te Te Sb Se Sb Te", "substrate_atoms": 120, "positions_from_the_learned_potential_A": [[-3.52, 10.94, 6.9], [-1.29, 6.71, 7.3], [-3.52, 8.0, 7.83], [-3.81, 9.69, 8.01], [-1.01, 9.71, 8.35], [-3.31, 10.13, 9.71], [-1.53, 10.26, 9.98], [-1.24, 6.27, 10.07], [-3.6, 7.5, 10.79], [-1.19, 9.2, 11.29], [-3.42, 6.34, 13.16], [-1.04, 10.37, 13.64], [-3.4, 9.15, 14.29], [-3.11, 7.45, 14.44], [-1.32, 7.35, 14.76], [-3.62, 6.9, 16.08], [-0.81, 6.8, 16.4], [-1.1, 10.8, 16.55], [-3.34, 9.58, 17.2], [-1.13, 7.91, 17.68], [-3.49, 10.72, 19.57], [-1.31, 6.75, 20.06], [-3.55, 7.95, 20.78], [-3.84, 9.65, 20.87], [-1.02, 9.76, 21.14], [-3.32, 10.19, 22.5], [-1.52, 10.25, 22.83], [-1.24, 6.26, 22.97], [-3.62, 7.49, 23.56], [-1.21, 9.05, 24.0], [-8.11, 10.94, 6.9], [-1.29, 12.41, 7.3], [-3.52, 13.7, 7.83], [-3.81, 15.39, 8.01], [-5.61, 9.71, 8.35], [-7.91, 10.13, 9.71], [-6.13, 10.26, 9.98], [-1.24, 11.97, 10.07], [-3.6, 13.2, 10.79], [-5.78, 9.2, 11.29], [-3.42, 12.04, 13.16], [-5.63, 10.37, 13.64], [-3.4, 14.85, 14.29], [-3.11, 13.15, 14.44], [-5.92, 7.35, 14.76], [-3.62, 12.6, 16.08], [-5.4, 6.8, 16.4], [-5.69, 10.8, 16.55], [-3.34, 15.28, 17.2], [-5.72, 7.91, 17.68], [-8.08, 10.74, 19.55], [-1.3, 12.42, 20.05], [-3.55, 13.66, 20.74], [-3.85, 15.36, 20.84], [-5.62, 9.79, 21.13], [-7.93, 10.21, 22.47], [-6.14, 10.24, 22.82], [-1.23, 11.94, 22.94], [-3.6, 13.18, 23.52], [-5.85, 8.99, 23.95], [1.08, 5.24, 6.9], [-5.88, 12.41, 7.3], [1.07, 2.3, 7.83], [0.78, 3.98, 8.01], [-5.61, 15.41, 8.35], [1.28, 4.43, 9.71], [3.06, 4.56, 9.98], [-5.83, 11.97, 10.07], [1.0, 1.8, 10.79], [-5.78, 14.9, 11.29], [-8.02, 12.04, 13.16], [3.55, 4.67, 13.64], [1.2, 3.45, 14.29], [-7.7, 13.15, 14.44], [-5.92, 13.05, 14.76], [-8.21, 12.6, 16.08], [-5.4, 12.5, 16.4], [3.49, 5.1, 16.55], [1.26, 3.88, 17.2], [-5.72, 13.61, 17.68], [1.08, 5.07, 19.54], [-5.9, 12.43, 20.04], [1.06, 2.29, 20.72], [0.75, 3.99, 20.84], [-5.62, 15.51, 21.11], [1.28, 4.54, 22.46], [3.07, 4.57, 22.8], [-5.83, 11.92, 23.0], [1.01, 1.84, 23.5], [-5.82, 14.73, 23.93], [-3.52, 5.24, 6.9], [3.3, 6.71, 7.3], [1.07, 8.0, 7.83], [0.78, 9.69, 8.01], [-1.01, 4.01, 8.35], [-3.31, 4.43, 9.71], [-1.53, 4.56, 9.98], [3.35, 6.27, 10.07], [1.0, 7.5, 10.79], [-1.19, 3.5, 11.29], [1.17, 6.34, 13.16], [-1.04, 4.67, 13.64], [1.2, 9.15, 14.29], [1.49, 7.45, 14.44], [-1.32, 1.65, 14.76], [0.98, 6.9, 16.08], [-0.81, 1.1, 16.4], [-1.1, 5.1, 16.55], [1.26, 9.58, 17.2], [-1.13, 2.21, 17.68], [-3.5, 5.03, 19.57], [3.28, 6.75, 20.05], [1.06, 7.95, 20.78], [0.76, 9.66, 20.87], [-1.02, 4.1, 21.13], [-3.31, 4.5, 22.5], [-1.51, 4.56, 22.82], [3.37, 6.26, 22.96], [0.99, 7.5, 23.57], [-1.18, 3.35, 23.97], [-0.09, 2.96, 54.54], [2.96, 6.81, 52.8], [-8.42, 12.28, 50.98], [-0.12, 3.12, 49.17], [2.94, 6.95, 47.42], [-8.43, 12.28, 44.25], [-5.37, 16.11, 42.5], [2.94, 6.9, 40.69], [0.75, 0.95, 38.89], [3.81, 4.78, 37.14], [2.95, 6.86, 33.97], [-8.43, 12.31, 32.22], [3.82, 4.79, 30.4], [2.85, 6.99, 28.59], [0.72, 1.04, 26.96], [0.56, 7.03, 54.54], [-0.98, 5.18, 52.8], [1.43, 4.95, 50.98], [0.53, 7.19, 49.17], [-1.0, 5.32, 47.42], [1.42, 4.96, 44.25], [-0.12, 3.08, 42.5], [-1.0, 5.27, 40.69], [1.41, 5.02, 38.89], [-0.13, 3.15, 37.14], [-0.99, 5.23, 33.97], [1.41, 4.98, 32.22], [-0.13, 3.14, 30.42], [-1.0, 5.39, 28.57], [1.38, 5.13, 26.81], [-2.72, 9.48, 54.54], [-4.26, 7.62, 52.8], [-1.86, 7.4, 50.98], [-2.75, 9.64, 49.17], [-4.28, 7.76, 47.42], [-1.86, 7.4, 44.25], [-3.4, 5.53, 42.5], [-4.28, 7.72, 40.69], [-1.87, 7.46, 38.89], [-3.41, 5.59, 37.14], [-4.27, 7.67, 33.97], [-1.87, 7.43, 32.22], [-3.42, 5.6, 30.39], [-4.29, 7.83, 28.58], [-1.87, 7.59, 26.87], [-3.37, 5.4, 54.54], [-0.32, 9.25, 52.8], [-2.51, 3.32, 50.98], [-3.4, 5.56, 49.17], [-0.35, 9.39, 47.42], [-2.52, 3.33, 44.25], [0.54, 7.16, 42.5], [-0.34, 9.34, 40.69], [-2.53, 3.39, 38.89], [0.53, 7.22, 37.14], [-0.33, 9.3, 33.97], [-2.53, 3.36, 32.22], [0.5, 7.21, 30.38], [-0.31, 9.49, 28.57], [-2.58, 3.52, 26.83], [-6.0, 11.92, 54.54], [-7.54, 10.06, 52.8], [-5.14, 9.84, 50.98], [-6.03, 12.08, 49.17], [-7.56, 10.21, 47.42], [-5.15, 9.84, 44.25], [-2.09, 13.67, 42.5], [-7.56, 10.16, 40.69], [-5.15, 9.91, 38.89], [-2.1, 13.74, 37.14], [-7.55, 10.11, 33.97], [-5.15, 9.87, 32.22], [-2.07, 13.75, 30.44], [-7.51, 10.22, 28.63], [-5.15, 10.06, 26.81], [-2.06, 13.55, 54.54], [-3.6, 11.69, 52.8], [-1.2, 11.47, 50.98], [-2.09, 13.71, 49.17], [-3.63, 11.84, 47.42], [-1.21, 11.47, 44.25], [-2.75, 9.6, 42.5], [-3.62, 11.79, 40.69], [-1.22, 11.54, 38.89], [-2.75, 9.66, 37.14], [-3.61, 11.74, 33.97], [-1.21, 11.5, 32.22], [-2.77, 9.65, 30.46], [-3.64, 11.86, 28.58], [-1.22, 11.67, 26.81], [-5.34, 15.99, 54.54], [-6.88, 14.13, 52.8], [-4.48, 13.91, 50.98], [3.82, 4.75, 49.17], [2.28, 2.88, 47.42], [-4.49, 13.91, 44.25], [-6.03, 12.04, 42.5], [-6.9, 14.23, 40.69], [-4.5, 13.98, 38.89], [-6.03, 12.11, 37.14], [-6.9, 14.18, 33.97], [-4.5, 13.94, 32.22], [-6.02, 12.14, 30.39], [2.26, 2.93, 28.64], [-4.51, 14.11, 26.93]], "relaxed_positions_A": [[-3.52, 10.94, 6.9], [-1.29, 6.71, 7.3], [-3.52, 8.0, 7.83], [-3.81, 9.69, 8.01], [-1.01, 9.71, 8.35], [-3.31, 10.13, 9.71], [-1.53, 10.26, 9.98], [-1.24, 6.27, 10.07], [-3.6, 7.5, 10.79], [-1.19, 9.2, 11.29], [-3.42, 6.34, 13.16], [-1.04, 10.37, 13.64], [-3.4, 9.15, 14.29], [-3.11, 7.45, 14.44], [-1.32, 7.35, 14.76], [-3.62, 6.9, 16.08], [-0.81, 6.8, 16.4], [-1.1, 10.8, 16.55], [-3.34, 9.58, 17.2], [-1.13, 7.91, 17.68], [-3.5, 10.73, 19.57], [-1.31, 6.74, 20.05], [-3.55, 7.95, 20.77], [-3.84, 9.65, 20.86], [-1.02, 9.75, 21.15], [-3.32, 10.19, 22.5], [-1.52, 10.25, 22.83], [-1.24, 6.26, 22.97], [-3.61, 7.49, 23.53], [-1.22, 9.06, 24.01], [-8.11, 10.94, 6.9], [-1.29, 12.41, 7.3], [-3.52, 13.7, 7.83], [-3.81, 15.39, 8.01], [-5.61, 9.71, 8.35], [-7.91, 10.13, 9.71], [-6.13, 10.26, 9.98], [-1.24, 11.97, 10.07], [-3.6, 13.2, 10.79], [-5.78, 9.2, 11.29], [-3.42, 12.04, 13.16], [-5.63, 10.37, 13.64], [-3.4, 14.85, 14.29], [-3.11, 13.15, 14.44], [-5.92, 7.35, 14.76], [-3.62, 12.6, 16.08], [-5.4, 6.8, 16.4], [-5.69, 10.8, 16.55], [-3.34, 15.28, 17.2], [-5.72, 7.91, 17.68], [-8.09, 10.75, 19.55], [-1.31, 12.41, 20.04], [-3.55, 13.66, 20.74], [-3.85, 15.36, 20.84], [-5.62, 9.78, 21.14], [-7.92, 10.2, 22.47], [-6.14, 10.24, 22.82], [-1.24, 11.94, 22.93], [-3.59, 13.18, 23.49], [-5.85, 9.01, 23.97], [1.08, 5.24, 6.9], [-5.88, 12.41, 7.3], [1.07, 2.3, 7.83], [0.78, 3.98, 8.01], [-5.61, 15.41, 8.35], [1.28, 4.43, 9.71], [3.06, 4.56, 9.98], [-5.83, 11.97, 10.07], [1.0, 1.8, 10.79], [-5.78, 14.9, 11.29], [-8.02, 12.04, 13.16], [3.55, 4.67, 13.64], [1.2, 3.45, 14.29], [-7.7, 13.15, 14.44], [-5.92, 13.05, 14.76], [-8.21, 12.6, 16.08], [-5.4, 12.5, 16.4], [3.49, 5.1, 16.55], [1.26, 3.88, 17.2], [-5.72, 13.61, 17.68], [1.08, 5.07, 19.54], [-5.9, 12.42, 20.03], [1.06, 2.28, 20.71], [0.75, 3.98, 20.83], [-5.62, 15.5, 21.12], [1.28, 4.53, 22.46], [3.07, 4.57, 22.81], [-5.83, 11.93, 22.99], [1.01, 1.84, 23.47], [-5.82, 14.74, 23.95], [-3.52, 5.24, 6.9], [3.3, 6.71, 7.3], [1.07, 8.0, 7.83], [0.78, 9.69, 8.01], [-1.01, 4.01, 8.35], [-3.31, 4.43, 9.71], [-1.53, 4.56, 9.98], [3.35, 6.27, 10.07], [1.0, 7.5, 10.79], [-1.19, 3.5, 11.29], [1.17, 6.34, 13.16], [-1.04, 4.67, 13.64], [1.2, 9.15, 14.29], [1.49, 7.45, 14.44], [-1.32, 1.65, 14.76], [0.98, 6.9, 16.08], [-0.81, 1.1, 16.4], [-1.1, 5.1, 16.55], [1.26, 9.58, 17.2], [-1.13, 2.21, 17.68], [-3.51, 5.04, 19.57], [3.28, 6.74, 20.04], [1.06, 7.95, 20.78], [0.76, 9.65, 20.87], [-1.02, 4.09, 21.14], [-3.31, 4.5, 22.5], [-1.51, 4.57, 22.82], [3.36, 6.27, 22.96], [0.99, 7.49, 23.54], [-1.19, 3.36, 23.99], [-0.08, 2.98, 54.54], [2.97, 6.83, 52.8], [-8.4, 12.31, 50.98], [-0.11, 3.14, 49.17], [2.95, 6.97, 47.42], [-8.41, 12.31, 44.25], [-5.36, 16.14, 42.5], [2.96, 6.92, 40.69], [0.77, 0.97, 38.89], [3.83, 4.8, 37.14], [2.96, 6.88, 33.97], [-8.42, 12.34, 32.22], [3.82, 4.8, 30.4], [2.86, 7.0, 28.59], [0.72, 1.03, 26.95], [0.58, 7.06, 54.54], [-0.96, 5.2, 52.8], [1.44, 4.98, 50.98], [0.55, 7.22, 49.17], [-0.99, 5.34, 47.42], [1.43, 4.98, 44.25], [-0.11, 3.11, 42.5], [-0.98, 5.3, 40.69], [1.42, 5.04, 38.89], [-0.11, 3.17, 37.14], [-0.97, 5.25, 33.97], [1.43, 5.01, 32.22], [-0.13, 3.15, 30.42], [-1.0, 5.4, 28.57], [1.38, 5.12, 26.81], [-2.7, 9.5, 54.54], [-4.24, 7.64, 52.8], [-1.84, 7.42, 50.98], [-2.73, 9.66, 49.17], [-4.27, 7.79, 47.42], [-1.85, 7.42, 44.25], [-3.39, 5.55, 42.5], [-4.26, 7.74, 40.69], [-1.86, 7.49, 38.89], [-3.39, 5.62, 37.14], [-4.26, 7.69, 33.97], [-1.86, 7.45, 32.22], [-3.4, 5.61, 30.39], [-4.28, 7.84, 28.58], [-1.86, 7.59, 26.86], [-3.36, 5.43, 54.54], [-0.31, 9.27, 52.8], [-2.5, 3.35, 50.98], [-3.39, 5.59, 49.17], [-0.33, 9.42, 47.42], [-2.5, 3.35, 44.25], [0.55, 7.18, 42.5], [-0.32, 9.37, 40.69], [-2.51, 3.42, 38.89], [0.54, 7.24, 37.14], [-0.32, 9.32, 33.97], [-2.51, 3.38, 32.22], [0.51, 7.23, 30.39], [-0.3, 9.49, 28.57], [-2.57, 3.53, 26.81], [-5.98, 11.94, 54.54], [-7.53, 10.09, 52.8], [-5.12, 9.86, 50.98], [-6.01, 12.1, 49.17], [-7.55, 10.23, 47.42], [-5.13, 9.87, 44.25], [-2.07, 13.69, 42.5], [-7.54, 10.18, 40.69], [-5.14, 9.93, 38.89], [-2.08, 13.76, 37.14], [-7.54, 10.14, 33.97], [-5.14, 9.89, 32.22], [-2.06, 13.75, 30.43], [-7.52, 10.22, 28.64], [-5.16, 10.05, 26.79], [-2.05, 13.57, 54.54], [-3.59, 11.71, 52.8], [-1.18, 11.49, 50.98], [-2.08, 13.73, 49.17], [-3.61, 11.86, 47.42], [-1.19, 11.49, 44.25], [-2.73, 9.62, 42.5], [-3.6, 11.81, 40.69], [-1.2, 11.56, 38.89], [-2.74, 9.69, 37.14], [-3.6, 11.77, 33.97], [-1.2, 11.52, 32.22], [-2.76, 9.65, 30.46], [-3.64, 11.87, 28.57], [-1.22, 11.67, 26.81], [-5.33, 16.01, 54.54], [-6.87, 14.16, 52.8], [-4.46, 13.93, 50.98], [3.83, 4.77, 49.17], [2.29, 2.9, 47.42], [-4.47, 13.94, 44.25], [-6.01, 12.06, 42.5], [-6.89, 14.25, 40.69], [-4.48, 14.0, 38.89], [-6.02, 12.13, 37.14], [-6.88, 14.21, 33.97], [-4.48, 13.96, 32.22], [-6.02, 12.14, 30.39], [2.26, 2.92, 28.65], [-4.53, 14.1, 26.91]], "largest_force_eV_per_A": 0.072}, "notes_on_the_results": {"warnings": ["Over the whole zone, and with spin–orbit coupling, HSE06 leaves Sb₂Te₂Se next to no gap, so it has no band edges to line up."], "why_null": "Values of hse06_gap_eV, bare_ionisation_energy_eV, bare_electron_affinity_eV, valence_offset_eV, conduction_offset_eV and alignment that aren't known to be sound are left out."}, "run_times": ["structure search with the learned potential PET-MAD and D3 (225 atoms): 463 s on 16 vCPUs (AMD EPYC).", "r²SCAN+rVV10 potentials and edges of a bulk crystal in our DFT code, 2 runs (5 to 20 atoms): 9 to 19 s each on 16 vCPUs (AMD EPYC).", "HSE06 band edges of a bulk crystal in our DFT code (20 atoms): 12 s on 60 vCPUs (AMD EPYC).", "HSE06 band edges of a bulk crystal in our DFT code (5 atoms): 10 s on 16 vCPUs (AMD EPYC).", "r²SCAN+rVV10 relaxation of a slab in our DFT code, 3 runs (105 to 225 atoms): 68 to 785 s each on 16 vCPUs (AMD EPYC, Intel Xeon).", "r²SCAN+rVV10 single point of a slab in our DFT code, 3 runs (105 to 225 atoms): 69 to 1,400 s each on 16 vCPUs (AMD EPYC, Intel Xeon).", "HSE06 band edges of BaGeO₃, at listed points and over the zone, in our DFT code (20 atoms): 22 s on 16 vCPUs (AMD EPYC).", "HSE06 band edges of Sb₂Te₂Se, at listed points and over the zone, in our DFT code (5 atoms): 17 s on 16 vCPUs (AMD EPYC).", "HSE06 band edges of Sb₂Te₂Se over the zone, without and with spin–orbit coupling, each started from r²SCAN, in our DFT code (5 atoms): 66 s on 16 vCPUs (Intel Xeon)."]}